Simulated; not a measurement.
{"formula": "GaRhCl6", "space_group": "C2", "property": "effective masses", "method": {"name": "r²SCAN+rVV10 without spin–orbit coupling or phonons, as the bare bands' conductivity masses, averaged over each edge's carriers at 300 K", "program": "The DFT code and BoltzTraP2 26.3.1"}, "notes": ["The layers lie in the ab plane.", "A carrier's mass is the harmonic mean over directions.", "The distance to the next band is the least at one k-point, among the states within 0.1 eV of the edge.", "Coordinates of k are in the reciprocal axes of the conventional cell.", "The remaining notes are on the crystal's structure and ground state.", "In our tests on compounds of Rh, Ir, Pd, Pt or Au with oxygen or a halogen, the gap in r²SCAN+rVV10 was typically 30 to 50% narrower than HSE06's, which may itself be too wide."], "caution": "Some of these results are doubtful; see the notes after them.", "structure": {"cell": {"a": 5.997, "b": 10.375, "c": 6.054, "beta": 108.54}, "sites": [["Ga", "2a", 0, 0, 0], ["Rh", "2a", 0, 0.3333, 0], ["Cl", "4c", 0.2208, 0.1686, 0.2332], ["Cl", "4c", 0.247, 0.4897, 0.2311], ["Cl", "4c", 0.2531, 0.8419, 0.2307]], "relaxed_in": "r²SCAN+rVV10", "starting_structure": "a guess, made by putting other elements into another crystal's structure, and relaxing or resizing it with learned potentials"}, "values": {"electron_mass_mₑ": 3.8, "electron_masses_by_direction_mₑ": {"at 5° from [101]": 1.8, "along b": 5.3, "at 6° from [10−1]": 23}, "electron_mass_within_layers_mₑ": 5.5, "electron_density_of_states_mass_mₑ": 9.5, "effective_density_of_conduction_states_at_300_K_per_cm3": 7.4e+20, "conduction_bottom_at": "zone-boundary point k = (0, 1, 0.5)", "distance_to_the_next_conduction_band_eV": 0.06, "hole_mass_mₑ": 3.0, "hole_masses_by_direction_mₑ": {"along a": 2.4, "normal to the ab plane": 2.9, "along b": 4.2}, "hole_mass_within_layers_mₑ": 3.0, "hole_density_of_states_mass_mₑ": 4.3, "effective_density_of_valence_states_at_300_K_per_cm3": 2.2e+20, "valence_top_at": "zone-boundary point k = (0, 1, 0)", "distance_to_the_next_valence_band_eV": 0.12}, "ground_state": {"method": "r²SCAN+rVV10", "program": "dft", "energy_above_hull_meV_per_atom": 0, "magnetic_order": "none"}, "notes_on_the_results": {"on_the_method": {"known_error": "We have no test on bands as narrow as its electrons', whose masses depend strongly on the functional, and whose real carriers often hop as small polarons."}}, "run_times": {"this_property": ["r²SCAN+rVV10 single point with band energies, 2 runs (8 atoms, 60 k-points): 13 s (bands at 1 k-point) and 24 s (bands at 86 k-points) on 4 vCPUs (Intel Xeon).", "r²SCAN+rVV10 single point with band energies, 4 runs (8 atoms, 60 k-points): from 8 s (bands at 269 k-points) to 29 s (bands at 320 k-points) on 16 vCPUs, summing to 55 s.", "BoltzTraP2, band interpolation and Boltzmann transport (8 atoms, 5 bands, 620 irreducible k-points): 11 s on 4 vCPUs (AMD EPYC).", "Together these used 18 vCPU-minutes."]}}